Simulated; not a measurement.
{"formula": "Zr5Bi3S", "space_group": "P6_3/mcm", "property": "orbital make-up of the electronic states", "method": {"name": "r²SCAN, with Löwdin's projections of the states", "program": "our DFT code", "known_error": "In our tests on 61 crystals, our DFT code and VASP agreed within 0.05 eV on a centre and 1 point on a share nine times in ten, but another choice of orbitals often changes a share by 10 to 60% of itself, and typically moves a centre by 0.1 eV, or by 0.3 for an early metal's d and 0.7 for a metal's p."}, "notes": ["Our DFT code projects the states on free atoms' orbitals, made orthogonal by Löwdin's method, and our own script averages over energy, so counts and shares are approximate.", "A shell's centre is the mean energy of the middle 80% of its filled states, over all its element's atoms, and its marks are the means around their 10% and 90% points. Its count includes its share of the bonds, so a formally empty shell has one too.", "Energies are from the Fermi level, and states are counted down to −17 eV. A shell may have gaps between its marks, so its centre is a mean and needn't be a level. Weight in a distant band can pull a mark far out, and the centre too.", "Densities of states are of both spins, and are converged to about 5%, except beside narrow peaks and in dips. Those at the Fermi level are averaged over about 0.1 eV, so beside a steep edge they take in its tail.", "The rest of the states lies in shells that aren't named, such as most elements' outer s, or in no orbital, as between the atoms. Most metals' empty p shells aren't projected on, so their neighbours' counts and shares take in part of that weight.", "These states are calculated without spin–orbit coupling, which would split Bi 6p."], "structure": {"cell": {"a": 8.611, "c": 6.202}, "sites": [["Zr", "4d", "1/3", "2/3", 0], ["Zr", "6g", 0.2446, 0, 0.25], ["Bi", "6g", 0.6011, 0, 0.25], ["S", "2b", 0, 0, 0]], "relaxed_in": "r²SCAN", "starting_structure": "a guess, made by putting other elements into another crystal's structure, and relaxing or resizing it with learned potentials"}, "values": {"filled_shells": {"Zr 4d": {"electrons_per_atom": 3.3, "centre_eV": -2.36, "lower_mark_eV": -7.0, "upper_mark_eV": -0.4}, "Bi 6s": {"electrons_per_atom": 1.6, "centre_eV": -12.07, "lower_mark_eV": -12.7, "upper_mark_eV": -10.0}, "Bi 6p": {"electrons_per_atom": 3.5, "centre_eV": -3.83, "lower_mark_eV": -5.6, "upper_mark_eV": -2.3}, "S 3p": {"electrons_per_atom": 4.5, "centre_eV": -5.89, "lower_mark_eV": -7.1, "upper_mark_eV": -3.5}}, "states_at_the_fermi_level_per_eV_per_atom": 0.46, "mean_states_per_eV_per_atom_in_ranges_from_the_fermi_level": {"−1.5 to 0 eV": 0.61, "−0.3 to 0 eV": 0.63, "0 to 0.3 eV": 0.42, "0 to 1.5 eV": 0.82}, "shares_at_the_fermi_level_percent": {"Zr 4d": 85, "Bi 6p": 6, "S 3p": 1, "Bi 6s": 1, "the rest": 7}, "states_at_the_fermi_level_per_eV_per_atom_of_its_element": {"Zr 4d": 0.7, "Bi 6s": 0.01, "Bi 6p": 0.08, "S 3p": 0.062}}, "ground_state": {"method": "r²SCAN", "program": "our DFT code", "energy_above_hull_meV_per_atom": 8, "magnetic_order": "none"}, "notes_on_the_results": {"notes": ["Within 1.5 eV of the Fermi level the density of states, per eV and atom and averaged over about 0.1 eV, is highest (1.27) at +1.15 eV. Within 1.5 eV of the Fermi level it is lowest (0.40) at −0.70 eV."]}, "run_times": {"this_property": ["Our DFT code, r²SCAN single point with density of states (18 atoms, 150 k-points, 891-point k-mesh for the density of states): 38 s on 16 vCPUs (Intel Xeon)."]}}